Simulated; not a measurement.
{"material": "Pnma SrCaSn(100) on F-43m ZnS(110)", "family": "junctions of semiconductors and insulators", "design": {"substrate": "ZnS", "film": "SrCaSn", "fit": 1}, "method": "One abrupt interface between two stoichiometric slabs in vacuum, at 0 K, with the film strained to the substrate. Indices are on the axes of each space group's standard setting. Each crystal was relaxed beforehand in r²SCAN+rVV10 in VASP. The learned potential PET-MAD ranked its faces and endings, and with D3 chose the arrangement, and but for magnetic metals and some other magnets set the film's thinning and inner displacements and each slab's far face, which DFT holds as they are. r²SCAN+rVV10 in our DFT code (PAW, 480 eV, dipole correction) relaxed up to 6 Å on each side of the interface, and the same atoms of each slab alone, for up to three pairs of endings. The values are those of the pair with the highest work of separation less the cost of its two cuts, which is the potential's less what the bare slabs gain in DFT. Band edges are those of the unstrained bulk crystals in HSE06, plus any spin–orbit shift from r²SCAN in VASP, lined up by the atoms' potentials in each slab's middle, and followed to the interface along any field there.", "check_against_measurements": {"summary": "The valence offsets were compared with published measurements on 103 pairs, whatever face was measured, and the conduction offsets on 40, many of them derived from measured gaps. They were 0.91 and 0.93 eV off (root mean square). Half of the valence offsets were within 0.38 eV, but 19 missed by over 1 eV, and the worst by 3.9 eV. Sorted afterwards, those with a face that is said to be made neutral by a partly filled plane, or with a warning of a field, did no better than predicting no change, and those with a gap of over 6 eV were about 1.2 eV off. The work and the dipole are unchecked. About a fifth of the library was added after this comparison: most of its magnets, ordered alloys and semimetals, every crystal of over 24 atoms, and those with Pr, Nd or a noble gas.", "properties": {"valence offset": {"bar": "missed, with a mean error in a change of 0.92 eV, against a bar of 0.35 and 1.76 for predicting no change", "least_change_taken_as_resolved": "0.95 eV"}, "conduction offset": {"bar": "missed, with a mean error in a change of 0.70 eV, against a bar of 0.35 and 1.42 for predicting no change", "least_change_taken_as_resolved": "0.95 eV"}}}, "known_limit": "Our DFT code often warns that a k-mesh, which is shifted off Γ, lacks the crystal's symmetry. For 107 bulk crystals with that warning, the HSE06 gaps were within 0.1 eV of VASP's. Its effect on the slabs is untested.", "warnings": ["Nothing tests how far the two crystals would react in time, or whether this interface could be grown. Other faces, endings or oxygen contents can give very different values."], "substrate": {"formula": "ZnS", "space_group": "F-43m", "lattice_lengths_A": [5.37, 5.37, 5.37], "face": "(110)", "cells_in_the_ending": 1, "outer_planes_before_relaxing": "ZnS, ZnS at 1.9 Å", "on_the_relaxed_bare_face": "each element's outermost atom lies at a depth of 0.0 Å for S and 0.6 Å for Zn", "hse06_gap_eV": 3.4, "r2scan_rvv10_gap_without_spin_orbit_coupling_eV": 2.7, "spin_orbit_coupling_included": true, "bare_ionisation_energy_eV": 6.79, "bare_electron_affinity_eV": 3.39}, "film": {"formula": "SrCaSn", "space_group": "Pnma", "lattice_lengths_A": [8.417, 5.141, 9.607], "face": "(100)", "cells_in_the_ending": 1, "outer_planes_before_relaxing": "Sr, Ca at 1.1 Å, Sn₂ at 1.9 Å, Ca at 2.8 Å", "on_the_relaxed_bare_face": "each element's outermost atom lies at a depth of 0.0 Å for Sr, 0.7 Å for Ca and 1.3 Å for Sn", "note": "The lattice lengths are the unstrained crystal's, and the bare levels the strained film's.", "hse06_gap_eV": 0.62, "r2scan_rvv10_gap_without_spin_orbit_coupling_eV": 0.57, "spin_orbit_coupling_included": true, "bare_ionisation_energy_eV": 2.56, "bare_electron_affinity_eV": 1.94}, "fit": "2 cells of SrCaSn(100) on 5 of ZnS(110), with [010] along [001], in 102.0 Å² and 172 atoms; the film is strained by +4.5% and −1.2% in the plane and −1.2% along its normal", "values": {"valence_offset_eV": 2.32, "conduction_offset_eV": -0.46, "work_of_separation_J_per_m2": 0.82, "shortest_distance_across_A": 2.69, "interface_dipole_eV": -1.91, "alignment": "straddling (type I), with the lower conduction edge in SrCaSn and the higher valence edge in SrCaSn"}, "standard_errors": {}, "definitions": {"valence_offset_eV": "The film's valence edge less the substrate's.", "conduction_offset_eV": "The film's conduction edge less the substrate's.", "work_of_separation_J_per_m2": "The energy to part the interface into two relaxed slabs, with the film still strained.", "shortest_distance_across_A": "The shortest distance between an atom of the substrate and one of the film.", "interface_dipole_eV": "How far joining raises the film's levels against the substrate's, from where a common vacuum level puts them."}, "search": ["the learned potential PET-MAD, with D3's dispersion, relaxed 32 placings, and has a work of separation of 0.87 J/m² for this one", "ZnS ends, before relaxing and in one cell of its face, in ZnS, ZnS at 1.9 Å", "SrCaSn ends, before relaxing and in one cell of its face, in Sr, Ca at 1.1 Å, Sn₂ at 1.9 Å, Ca at 2.8 Å"], "other_endings": [], "bonding": "shortest distance across 2.69 Å (Sn–Zn, the film's atom first); contacts within 1.17 times their covalent radii and 0.7 Å of both atoms' shortest: Sn–Zn 2.9 per nm² at 2.69–2.97 Å, Ca–S 2.9 per nm² at 2.76–2.95 Å, Sr–S 2.9 per nm² at 2.80–2.98 Å, Sr–Zn 2.9 per nm² at 3.14–3.31 Å, Ca–Zn 2.0 per nm² at 3.18–3.28 Å", "structure": {"cell_A": [[0.0, 5.37, 0.0], [-18.987, 0.0, 0.0], [0.0, 0.0, 56.0]], "symbols": "Zn S Zn S Zn S Zn S Zn S Zn S Zn S Zn S Zn S Zn S Zn S Zn S Zn S Zn S Zn S Zn S Zn S Zn S Zn S Zn S Zn S Zn S Zn S Zn S Zn S Zn S Zn S Zn S Zn S Zn S Zn S Zn S Zn S Zn S Zn S Zn S Zn S Zn S Zn S Zn S Zn S Zn S Zn S Zn S Zn S Zn S Zn S Zn S Zn S Zn S Sr Ca Sn Sn Ca Sr Sr Ca Sn Sn Ca Sr Sr Ca Sn Sn Ca Sr Sr Ca Sn Sn Ca Sr Sr Ca Sn Sn Ca Sr Sr Ca Sn Sn Ca Sr Sr Ca Sn Sn Ca Sr Sr Ca Sn Sn Ca Sr Sr Ca Sn Sn Ca Sr Sr Ca Sn Sn Ca Sr Sr Ca Sn Sn Ca Sr Sr Ca Sn Sn Ca Sr", "substrate_atoms": 100, "positions_from_the_learned_potential_A": [[-13.29, 3.07, 7.12], [-11.39, 4.12, 6.55], [-15.19, 5.37, 8.49], [-13.29, 1.34, 8.59], [-13.29, 2.7, 10.5], [-15.19, 4.05, 10.45], [-11.39, 5.37, 12.37], [-13.29, 1.34, 12.37], [-13.29, 2.69, 14.27], [-11.39, 4.03, 14.27], [-15.19, 0.0, 16.17], [-13.29, 1.34, 16.17], [-13.29, 2.69, 18.07], [-15.19, 4.03, 18.07], [-15.19, 5.3, 20.03], [-13.31, 1.31, 19.96], [-13.33, 2.68, 21.82], [-15.19, 4.03, 22.05], [-15.03, 0.0, 24.24], [-13.18, 1.39, 23.74], [-9.5, 3.07, 7.12], [-7.6, 4.12, 6.55], [-11.39, 5.37, 8.49], [-9.49, 1.34, 8.59], [-9.49, 2.7, 10.5], [-11.39, 4.05, 10.45], [-7.6, 5.37, 12.37], [-9.49, 1.34, 12.37], [-9.49, 2.69, 14.27], [-7.6, 4.03, 14.27], [-11.39, 0.0, 16.17], [-9.49, 1.34, 16.17], [-9.49, 2.69, 18.07], [-11.39, 4.03, 18.07], [-11.38, 5.36, 19.95], [-9.49, 1.36, 19.97], [-9.38, 2.65, 21.89], [-11.35, 3.94, 21.83], [-11.29, 0.23, 23.36], [-9.32, 1.18, 23.72], [-5.7, 3.07, 7.12], [-3.8, 4.12, 6.55], [-7.59, 5.37, 8.49], [-5.7, 1.34, 8.59], [-5.7, 2.7, 10.5], [-7.59, 4.05, 10.45], [-3.8, 5.37, 12.37], [-5.7, 1.34, 12.37], [-5.7, 2.69, 14.27], [-3.8, 4.03, 14.27], [-7.6, 0.0, 16.17], [-5.7, 1.34, 16.17], [-5.7, 2.69, 18.07], [-7.6, 4.03, 18.07], [-7.62, 0.01, 19.95], [-5.7, 1.32, 19.91], [-5.65, 2.84, 21.59], [-7.55, 4.11, 21.92], [-7.14, 0.11, 23.86], [-5.6, 1.81, 23.6], [-1.9, 3.07, 7.12], [-0.0, 4.12, 6.55], [-3.8, 5.37, 8.49], [-1.9, 1.34, 8.59], [-1.9, 2.7, 10.5], [-3.8, 4.05, 10.45], [-0.0, 5.37, 12.37], [-1.9, 1.34, 12.37], [-1.9, 2.69, 14.27], [-0.0, 4.03, 14.27], [-3.8, 0.0, 16.17], [-1.9, 1.34, 16.17], [-1.9, 2.69, 18.07], [-3.8, 4.03, 18.07], [-3.77, 0.03, 19.93], [-1.89, 1.36, 19.98], [-2.05, 2.65, 21.91], [-3.8, 4.17, 21.91], [-4.14, 0.01, 23.95], [-2.1, 1.33, 23.83], [-17.09, 3.07, 7.12], [-15.19, 4.12, 6.55], [-18.99, 5.37, 8.49], [-17.09, 1.34, 8.59], [-17.09, 2.7, 10.5], [-18.99, 4.05, 10.45], [-15.19, 5.37, 12.37], [-17.09, 1.34, 12.37], [-17.09, 2.69, 14.27], [-15.19, 4.03, 14.27], [0.0, 0.0, 16.17], [-17.09, 1.34, 16.17], [-17.09, 2.69, 18.07], [0.0, 4.03, 18.07], [-0.01, 5.34, 19.96], [-17.08, 1.3, 19.94], [-17.01, 2.6, 21.82], [-0.05, 3.89, 21.87], [-0.24, 0.29, 23.26], [-17.16, 1.11, 23.64], [-1.73, 0.23, 49.45], [-5.6, 0.24, 48.7], [-3.63, 2.92, 48.2], [-8.47, 0.23, 47.57], [-0.52, 2.92, 47.01], [-6.43, 2.92, 45.98], [-2.88, 0.24, 45.59], [-8.71, 0.23, 44.44], [-0.9, 2.92, 43.8], [-5.64, 0.23, 43.55], [-3.96, 2.91, 42.86], [-7.65, 2.91, 41.76], [-1.67, 0.22, 41.44], [-5.36, 0.23, 40.33], [-3.68, 2.9, 39.63], [-8.43, 0.22, 39.4], [-0.61, 2.91, 38.7], [-6.42, 2.91, 37.6], [-2.91, 0.23, 37.28], [-8.71, 0.23, 36.18], [-0.9, 2.92, 35.48], [-5.64, 0.23, 35.24], [-3.96, 2.91, 34.54], [-7.65, 2.91, 33.44], [-1.67, 0.22, 33.12], [-5.36, 0.23, 32.02], [-3.68, 2.9, 31.32], [-8.43, 0.22, 31.08], [-0.64, 2.92, 30.45], [-6.45, 2.88, 29.24], [-3.02, 0.14, 28.73], [-8.86, 0.19, 27.78], [-1.02, 3.04, 27.39], [-5.71, 5.21, 26.42], [-3.72, 2.64, 25.67], [-7.77, 2.81, 25.38], [-11.23, 0.23, 49.45], [-15.1, 0.24, 48.7], [-13.12, 2.92, 48.2], [-17.97, 0.23, 47.57], [-10.01, 2.92, 47.01], [-15.92, 2.92, 45.98], [-12.38, 0.24, 45.59], [-18.2, 0.23, 44.44], [-10.39, 2.92, 43.8], [-15.14, 0.23, 43.55], [-13.46, 2.91, 42.86], [-17.15, 2.91, 41.76], [-11.16, 0.22, 41.44], [-14.85, 0.23, 40.33], [-13.17, 2.9, 39.63], [-17.92, 0.22, 39.4], [-10.1, 2.91, 38.7], [-15.91, 2.91, 37.6], [-12.4, 0.23, 37.28], [-18.2, 0.23, 36.18], [-10.39, 2.92, 35.48], [-15.14, 0.23, 35.24], [-13.46, 2.91, 34.54], [-17.15, 2.91, 33.44], [-11.16, 0.22, 33.12], [-14.85, 0.23, 32.02], [-13.17, 2.9, 31.32], [-17.92, 0.22, 31.08], [-10.1, 2.9, 30.49], [-15.96, 2.89, 29.22], [-12.37, 0.15, 28.91], [-18.41, 0.33, 27.89], [-10.42, 2.92, 27.44], [-15.21, 0.04, 26.93], [-13.3, 2.76, 26.12], [-17.38, 3.34, 25.32]], "relaxed_positions_A": [[-13.29, 3.07, 7.12], [-11.39, 4.12, 6.55], [-15.19, 5.37, 8.49], [-13.29, 1.34, 8.59], [-13.29, 2.7, 10.5], [-15.19, 4.05, 10.45], [-11.39, 5.37, 12.37], [-13.29, 1.34, 12.37], [-13.29, 2.69, 14.27], [-11.39, 4.03, 14.27], [-15.19, 0.0, 16.17], [-13.29, 1.34, 16.17], [-13.29, 2.69, 18.07], [-15.19, 4.03, 18.07], [-15.19, 5.29, 20.06], [-13.3, 1.31, 19.96], [-13.34, 2.68, 21.84], [-15.19, 4.03, 22.05], [-15.02, 0.02, 24.29], [-13.19, 1.4, 23.75], [-9.5, 3.07, 7.12], [-7.6, 4.12, 6.55], [-11.39, 5.37, 8.49], [-9.49, 1.34, 8.59], [-9.49, 2.7, 10.5], [-11.39, 4.05, 10.45], [-7.6, 5.37, 12.37], [-9.49, 1.34, 12.37], [-9.49, 2.69, 14.27], [-7.6, 4.03, 14.27], [-11.39, 0.0, 16.17], [-9.49, 1.34, 16.17], [-9.49, 2.69, 18.07], [-11.39, 4.03, 18.07], [-11.38, 5.36, 19.96], [-9.5, 1.36, 19.95], [-9.39, 2.66, 21.88], [-11.36, 3.95, 21.83], [-11.31, 0.21, 23.41], [-9.33, 1.19, 23.67], [-5.7, 3.07, 7.12], [-3.8, 4.12, 6.55], [-7.59, 5.37, 8.49], [-5.7, 1.34, 8.59], [-5.7, 2.7, 10.5], [-7.59, 4.05, 10.45], [-3.8, 5.37, 12.37], [-5.7, 1.34, 12.37], [-5.7, 2.69, 14.27], [-3.8, 4.03, 14.27], [-7.6, 0.0, 16.17], [-5.7, 1.34, 16.17], [-5.7, 2.69, 18.07], [-7.6, 4.03, 18.07], [-7.62, 0.02, 19.96], [-5.7, 1.33, 19.91], [-5.66, 2.83, 21.63], [-7.56, 4.11, 21.91], [-7.17, 0.1, 23.85], [-5.61, 1.8, 23.63], [-1.9, 3.07, 7.12], [-0.0, 4.12, 6.55], [-3.8, 5.37, 8.49], [-1.9, 1.34, 8.59], [-1.9, 2.7, 10.5], [-3.8, 4.05, 10.45], [0.0, 5.37, 12.37], [-1.9, 1.34, 12.37], [-1.9, 2.69, 14.27], [0.0, 4.03, 14.27], [-3.8, 0.0, 16.17], [-1.9, 1.34, 16.17], [-1.9, 2.69, 18.07], [-3.8, 4.03, 18.07], [-3.77, 0.04, 19.94], [-1.88, 1.36, 19.96], [-2.06, 2.66, 21.89], [-3.8, 4.17, 21.9], [-4.14, -0.0, 23.96], [-2.11, 1.32, 23.78], [-17.09, 3.07, 7.12], [-15.19, 4.12, 6.55], [-18.99, 5.37, 8.49], [-17.09, 1.34, 8.59], [-17.09, 2.7, 10.5], [-18.99, 4.05, 10.45], [-15.19, 5.37, 12.37], [-17.09, 1.34, 12.37], [-17.09, 2.69, 14.27], [-15.19, 4.03, 14.27], [0.0, 0.0, 16.17], [-17.09, 1.34, 16.17], [-17.09, 2.69, 18.07], [0.0, 4.03, 18.07], [-0.01, 5.33, 19.98], [-17.08, 1.3, 19.93], [-17.02, 2.61, 21.83], [-0.04, 3.9, 21.87], [-0.23, 0.27, 23.32], [-17.14, 1.1, 23.62], [-1.75, 0.24, 49.49], [-5.62, 0.25, 48.74], [-3.65, 2.93, 48.24], [-8.49, 0.24, 47.61], [-0.54, 2.93, 47.05], [-6.45, 2.93, 46.02], [-2.9, 0.25, 45.63], [-8.73, 0.24, 44.48], [-0.92, 2.93, 43.84], [-5.66, 0.24, 43.59], [-3.98, 2.92, 42.9], [-7.67, 2.93, 41.8], [-1.69, 0.23, 41.48], [-5.38, 0.24, 40.38], [-3.7, 2.91, 39.67], [-8.45, 0.23, 39.44], [-0.63, 2.92, 38.74], [-6.44, 2.92, 37.64], [-2.93, 0.24, 37.32], [-8.73, 0.24, 36.22], [-0.92, 2.93, 35.52], [-5.66, 0.24, 35.28], [-3.98, 2.92, 34.58], [-7.67, 2.93, 33.48], [-1.69, 0.23, 33.16], [-5.38, 0.24, 32.06], [-3.7, 2.91, 31.36], [-8.45, 0.23, 31.12], [-0.66, 2.93, 30.49], [-6.48, 2.89, 29.31], [-3.0, 0.16, 28.81], [-8.86, 0.19, 27.83], [-1.0, 3.04, 27.4], [-5.69, 5.18, 26.41], [-3.66, 2.63, 25.68], [-7.8, 2.8, 25.38], [-11.25, 0.24, 49.49], [-15.12, 0.25, 48.74], [-13.14, 2.93, 48.24], [-17.99, 0.24, 47.61], [-10.03, 2.93, 47.05], [-15.94, 2.93, 46.02], [-12.4, 0.25, 45.63], [-18.22, 0.24, 44.48], [-10.41, 2.93, 43.84], [-15.16, 0.24, 43.59], [-13.48, 2.92, 42.9], [-17.17, 2.93, 41.8], [-11.18, 0.23, 41.48], [-14.87, 0.24, 40.38], [-13.19, 2.91, 39.67], [-17.94, 0.23, 39.44], [-10.12, 2.92, 38.74], [-15.93, 2.92, 37.64], [-12.42, 0.24, 37.32], [-18.22, 0.24, 36.22], [-10.41, 2.93, 35.52], [-15.16, 0.24, 35.28], [-13.48, 2.92, 34.58], [-17.17, 2.93, 33.48], [-11.18, 0.23, 33.16], [-14.87, 0.24, 32.06], [-13.19, 2.91, 31.36], [-17.94, 0.23, 31.12], [-10.13, 2.9, 30.52], [-15.98, 2.9, 29.3], [-12.36, 0.15, 28.98], [-18.42, 0.33, 27.93], [-10.4, 2.91, 27.45], [-15.2, 0.02, 26.97], [-13.27, 2.75, 26.16], [-17.38, 3.32, 25.34]], "largest_force_eV_per_A": 0.014}, "run_times": ["structure search with the learned potential PET-MAD and D3 (172 atoms): 267 s on 16 vCPUs (AMD EPYC).", "r²SCAN+rVV10 potentials and edges of a bulk crystal in our DFT code, 2 runs (2 to 12 atoms): 4 to 11 s each on 16 vCPUs (AMD EPYC).", "HSE06 band edges of a bulk crystal in our DFT code, 2 runs (2 to 12 atoms): 9 to 14 s each on 16 vCPUs (AMD EPYC, Intel Xeon).", "r²SCAN+rVV10 relaxation of a slab in our DFT code, 3 runs (72 to 172 atoms): 67 to 1,470 s each on 16 vCPUs (AMD EPYC, Intel Xeon).", "r²SCAN+rVV10 single point of a slab in our DFT code, 3 runs (72 to 172 atoms): 66 to 378 s each on 16 vCPUs (AMD EPYC, Intel Xeon)."]}